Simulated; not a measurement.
{"reaction": "RuCl2(CO)2 + CH4 → RuH(CH3)Cl2(CO)2", "what": "Oxidative addition in the gas: the metal inserts into the C–H bond of CH4.", "about": "One reaction of two uncharged molecules in the gas. The first is a precursor for atomic layer or chemical vapour deposition, a fragment of one or the product of its earlier exchanges, and the other a co-reactant, etchant, by-product or radical that it may meet. Such reactions run where doses overlap, and are only analogues of those on a surface. The reaction was listed by rule, so the same pair may react faster in another way, and its molecules may never have been made. Each is taken as a monomer, though some, such as BH3 and many of Al's, dimerise. Formulas show which atoms are joined, and no multiple bonds.", "method": {"program": "PySCF 2.15.1, in Gaussian basis sets with density fitting. Elements beyond Kr have scalar-relativistic core potentials, and lighter ones no relativity.", "search": "The learned potential OrbMol-v2 searched each molecule's shapes, conformers and spins. It sought the path from random guesses with the bonds half made, and by drawing the free molecules together, and followed each saddle down on both sides. Isomers of one complex are taken to interconvert freely.", "structures": "The lowest few forms of each molecule and the lowest path's saddles were relaxed in ωB97X-D3(BJ), in def2-TZVP with def2-SVP on C and H. So were that path's intermediates, and the reactants' complex and the deepest one where the potential binds them by over 34 kJ/mol, in one whole spin. That functional also gave the harmonic vibrations (by finite differences), the dipoles, the Mayer bond orders and the Hirshfeld charges, whose free atoms are spherical, spin-restricted Hartree–Fock ones.", "energies": "Single points on those structures in def2-TZVPD, with no counterpoise correction. ωB97M-V is the main method, and each molecule has the spin that is lowest in it. Open shells are unrestricted, and so is a singlet saddle, pair's complex or molecule with a partly filled d shell, where ωB97X-D3(BJ) finds that lower. Those states were tested for stability only in that functional, from which the others start. The d⁰ molecules of Cr, Ru and Os were tested too, unless a doubt says otherwise, but are taken as open shells only where all four functionals prefer that by 8 kJ/mol or more, since exact exchange favours it. Other singlet molecules are restricted and untested. r²SCAN has no exact exchange, and usually puts barriers too low. Spin–orbit coupling is left out, but for the levels of free O, OH and halogen atoms, which are from separate first-order PBE0 runs in our DFT code.", "CCSD(T)": "On restricted Hartree–Fock orbitals with a frozen core, in def2-TZVPP, plus MP2's change on going to def2-QZVPP. It isn't extrapolated to a complete basis. Transition metals' outer s and p shells, and the d shells of Ga to Br and In to I, are correlated in these valence bases with no counterpoise correction, which overbinds their saddles and complexes (by up to 26 kJ/mol, or 39%, in a few tests in MP2).", "thermal_terms": "Ideal gases at 1 bar, of rigid rotors with unscaled harmonic vibrations, each in one conformer. The entropy of modes under about 100 cm⁻¹ is damped by Grimme's formula. All the methods share these terms.", "rates": "Transition-state theory from the free reactants over each saddle, with Eckart's tunnelling. That is in series with their meeting, as hard spheres 5 Å across, and with the products' parting, by detailed balance with such a meeting (or for a single product, with its falling apart at kT/h). They're forward rates, in the limit of high pressure, with any complex in a steady state. An error of 10 kJ/mol changes one eightfold at 300 °C. The shared entropies' error can be tenfold too, and isn't in the spread."}, "known_errors": ["Against measurements on small molecules, ωB97M-V missed three of our five marks. Its reaction enthalpies are off by 7 kJ/mol on average (8%) in 27 cases with no transition metal, which passed, and by 20 (24%) in 14 with one, which missed. Its 16 rates of abstraction are off threefold on average, which passed. Its 12 other rates are off twentyfold, and their changes between like cases by 106%, which missed. The worst are its only two of transition metals: Ti(NMe2)4 with NH3 is ten million times too slow, for no known reason, and Fe(CO)4 with H2, which changes spin, 20,000 times too fast. Its 20 activation energies are off by 7 kJ/mol (42%), which missed. In that order CCSD(T), which lacks that Ti case, is off by 6%, 16%, elevenfold, eightfold and 21%. Four more cases have no calculated rate. Nearly all the rates are of silanes and germanes, and none is of Mo, W, Ru, Rh or Ir, nor of an exchange between centres, a silylation, an addition to an oxo or a transfer of O.", "In 47 random cases with a rate, most of them small, a separate search from other random starts gave one over ten times higher in 1 (2%), by 300,000 times, and over ten times lower in 2.", "DFT refines only the potential's lowest saddle for a stage, unless that fails. "], "molecules": {"RuCl2(CO)2": {"spin": "singlet", "charges_e": ["Ru +0.47"], "dipole_D": 1.13, "symmetry_number": 2}, "CH4": {"spin": "singlet", "reacting_bonds": ["C–H 1.10 Å, order 1.00"], "dipole_D": 0.0, "symmetry_number": 12}, "RuH(CH3)Cl2(CO)2": {"spin": "singlet", "reacting_bonds": ["Ru–C 2.11 Å, order 1.00", "Ru–H 1.55 Å, order 0.85"], "charges_e": ["Ru +0.40"], "dipole_D": 5.76, "symmetry_number": 1}}, "the_parted_bond_in_the_product": "C–H 3.31 Å, order 0.00", "reaction_enthalpy_at_298_K_kJ_mol": {"ωB97M-V": 78.3, "PW6B95-D3(BJ)": 90.2, "PBE0-D3(BJ)": 82.7, "r²SCAN-D4": 74.4, "CCSD(T)": 61.3, "range": "28.9 kJ/mol, 37% of their mean size", "signs": "agree"}, "of_which_zero_point_kJ_mol": 2.0, "reaction_entropy_at_298_K_J_mol_K": -134.8, "ωB97M-V_reaction_free_energy_at_1_bar_kJ_mol": {"100 °C": 128.7, "200 °C": 142.1, "300 °C": 155.3, "400 °C": 168.1}, "paths": [{"whole_spin": "singlet", "tries": 192, "path": "The lowest found. A lower one may exist.", "stages": [{"saddle_between": "the reactants' complex and an intermediate with both the old and the new bonds, by descents in DFT", "imaginary_mode_cm-1": "66i", "enthalpy_over_the_free_reactants_at_298_K_kJ_mol": {"ωB97M-V": 14.0, "PW6B95-D3(BJ)": 14.1, "PBE0-D3(BJ)": 16.8, "r²SCAN-D4": 17.0, "CCSD(T)": 12.9, "range": "4.1 kJ/mol, 27% of their mean size", "signs": "agree"}, "of_which_zero_point_kJ_mol": 2.3, "entropy_at_298_K_J_mol_K": -98.4, "parting": ["C–H 1.10 Å, order 0.99"], "forming": ["Ru–C 3.59 Å, order 0.03", "Ru–H 3.26 Å, order 0.00"], "charge_on_the_first_reactants_atoms_e": 0.0, "structure_Å": "Ru 0.00 0.00 0.00; C -1.15 -1.42 -0.40; O -1.86 -2.26 -0.68; C 1.40 -0.98 -0.62; O 2.29 -1.60 -0.97; Cl 0.72 2.10 -0.41; Cl 0.05 -0.79 2.12; C -0.42 -0.22 -3.56; H 0.31 0.53 -3.20; H -0.06 -1.23 -3.33; H -0.54 -0.12 -4.65; H -1.39 -0.04 -3.07"}, {"saddle_between": "an intermediate with both the old and the new bonds and the product, by descents in DFT", "imaginary_mode_cm-1": "295i", "enthalpy_over_the_free_reactants_at_298_K_kJ_mol": {"ωB97M-V": 129.6, "PW6B95-D3(BJ)": 133.2, "PBE0-D3(BJ)": 124.4, "r²SCAN-D4": 116.3, "CCSD(T)": 107.8, "range": "25.4 kJ/mol, 21% of their mean size", "signs": "agree"}, "of_which_zero_point_kJ_mol": 0.6, "entropy_at_298_K_J_mol_K": -149.1, "parting": ["C–H 2.45 Å, order 0.00"], "forming": ["Ru–C 2.07 Å, order 1.07", "Ru–H 1.57 Å, order 0.69"], "charge_on_the_first_reactants_atoms_e": 0.01, "structure_Å": "Ru 0.00 0.00 0.00; C -0.28 1.85 -0.40; O -0.46 2.94 -0.63; C 0.02 -1.35 -1.35; O 0.01 -2.15 -2.16; Cl 0.60 -1.97 1.10; Cl 0.32 1.12 2.02; C -2.03 -0.26 0.25; H -0.42 0.40 -1.46; H -2.17 -1.31 0.56; H -2.33 0.41 1.07; H -2.62 -0.05 -0.65"}], "lowest_complexes_found": [{"what": "an intermediate with both the old and the new bonds", "enthalpy_over_the_free_reactants_at_298_K_kJ_mol": {"ωB97M-V": -25.8, "PW6B95-D3(BJ)": -19.4, "PBE0-D3(BJ)": -20.6, "r²SCAN-D4": -17.3, "range": "8.5 kJ/mol, 41% of their mean size", "signs": "agree"}, "entropy_at_298_K_J_mol_K": -124.0, "parting": ["C–H 1.12 Å, order 0.85"], "forming": ["Ru–C 2.59 Å, order 0.20", "Ru–H 2.05 Å, order 0.11"], "charge_on_the_first_reactants_atoms_e": -0.12}]}], "rates": {"°C": [100, 200, 300, 400], "log10_rate_constant_cm3_per_molecule_and_s": {"ωB97M-V": [-32.3, -28.2, -25.5, -23.5], "PW6B95-D3(BJ)": [-32.8, -28.6, -25.8, -23.8], "PBE0-D3(BJ)": [-31.5, -27.6, -25.0, -23.1], "r²SCAN-D4": [-30.4, -26.7, -24.2, -22.5], "CCSD(T)": [-29.2, -25.8, -23.5, -21.8], "range": [3.6, 2.8, 2.3, 2.0]}, "ωB97M-V_log10_chance_per_collision": [-23.0, -19.0, -16.3, -14.4], "ωB97M-V_limited_at_300_°C_by": "a saddle", "ωB97M-V_tunnelling_factor_at_the_highest_saddle": [1.1, 1.0, 1.0, 1.0]}, "doubts": ["A single product has to lose its energy in collisions, so at a reactor's low pressure the rate can be far lower, or the product may fall apart in another way.", "Some of these results are doubtful; see the notes after them."], "notes_on_the_results": {"doubts": ["In ωB97X-D3(BJ) RuH(CH3)Cl2(CO)2 has a singlet form at least 115 kJ/mol lower, in which a new C–H bond has formed, so it may not last.", "DFT didn't confirm the potential's lowest saddle for a stage of the singlet path, so the one given is from its next, which was up to 39 kJ/mol higher."]}, "run_times": ["search over shapes, conformers and spins, with the learned potential OrbMol-v2, 3 runs (5 to 12 atoms): 9 to 56 s each on 4 vCPUs (AMD EPYC, Intel Xeon).", "ωB97X-D3(BJ) relaxations and vibrations, and single points in four functionals, in PySCF, 3 runs (7 to 12 atoms): 995 to 2,445 s each on 16 vCPUs (AMD EPYC, Intel Xeon).", "ωB97X-D3(BJ) relaxations and vibrations, and single points in four functionals, in PySCF (5 atoms): 15 s on 4 vCPUs (AMD EPYC).", "search for a reaction's path, with the learned potential OrbMol-v2, 2 runs (12 atoms): 210 to 544 s each on 16 vCPUs (AMD EPYC, Intel Xeon).", "ωB97X-D3(BJ) saddle search and vibrations, and single points in four functionals, in PySCF, 2 runs (12 atoms): 2,250 to 3,053 s each on 8 vCPUs (Intel Xeon).", "ωB97X-D3(BJ) relaxation of a complex, its vibrations, and single points in four functionals, in PySCF (12 atoms): 964 s on 8 vCPUs (Intel Xeon).", "CCSD(T) in a triple-zeta basis, and MP2 in that and a quadruple-zeta one, in PySCF, 4 runs (7 to 12 atoms): 521 to 4,282 s each on 16 vCPUs (AMD EPYC).", "CCSD(T) in a triple-zeta basis, and MP2 in that and a quadruple-zeta one, in PySCF (5 atoms): 7 s on 4 vCPUs (AMD EPYC)."]}